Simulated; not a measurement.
{"title": "Ordered monolayers of R–SH (R = benzyl) on bare Pt(111)", "method": "Plane-wave PAW DFT in VASP 6.6.1, at 0 K with no vibrations. rev-vdW-DF2 relaxed the structures, and r²SCAN+rVV10, optB88-vdW and BEEF-vdW are single points on those. The three vdW-DFs use VASP's recommended PAW datasets at 500 eV, and r²SCAN+rVV10 harder ones at 600 eV. The single points have real-space projectors, a dipole correction and on a metal a finer mesh of k-points than the relaxations. Smearing is Gaussian, of 0.15 eV on a metal and otherwise 0.03, and energies are extrapolated to none. At each density, rigid molecules with extended chains were packed from random starts, the learned potential PET-MAD-S with D3 relaxed and varied the best of those, and DFT relaxed the lowest few. The free molecule is the lowest of up to four conformers, with its chain extended. Further searches started with a ring lying flat on the face, and at each density also with an upright molecule beside it. That one had to stay bound to the face.", "known_errors": "This kind of calculation missed our marks against measured monolayers, each of which was compared at its measured density, or else at the one with the lowest energy per molecule. For 33 layers the change of work function was off by 0.5 to 0.6 eV (69 to 87%, by the functional), mostly too negative, which is about as poor as guessing one value. Only 8 of those were measured from a clean face, and there rev-vdW-DF2 was off by 0.4 eV (56%). The tilts of 22 were off by 23° (109%), mostly too large. The thicknesses of 13 were off by 18%, and the densities of 18 by 19%, both mostly too small. The energies are unchecked. A second, harder search of 55 random layers found a packing over 0.1 eV lower for 3 of them, by up to 0.3 eV (16%). It moved their changes of work function, which depend strongly on the packing, by about 0.14 eV (12%) on average, and by up to 1.6 eV. Finer k-points moved 16 layers' energies by at most 0.02 eV (0.3% on average). The layer is a perfect crystal with at most three molecules in its cell, on a flat face. So small a cell can space the heads unevenly, which overstates a layer's crowding. A real layer has disordered chains, domains and pinholes, and may rebuild the face, as thiolates do on Cu, Ag and Au by binding adatoms. The search started from the stated form of the head, with acidic protons free to move, so another form may be lower. No barrier to forming the layer, or to its falling apart, was calculated. The energies leave out the entropy that a gas loses on binding, and any solvent, so they don't by themselves say which density forms. ", "face": {"name": "bare Pt(111)", "made": "The slab was cut from the bulk crystal, with 4 atomic layers. The lowest 2 are held at the bulk's places. It keeps the lattice constants of r²SCAN+rVV10, and was relaxed again in each layer's own cell."}, "molecule": {"formula": "C₇H₈S", "smiles": "SCc1ccccc1", "R": "benzyl"}, "equation": "R–SH → RS* + ½ H₂", "notation": "* marks what is on the face, and a negative energy is downhill from the clean face and the gas. A tilt is from the face's normal, and the thickness runs from the clean face's highest atom to each molecule's highest, both other than H, and is averaged over the cell's molecules. The change of work function is that of the vacuum level over the face, against that under the slab.", "layers": [{"molecules_per_nm²": 5.0, "area_per_molecule_Å²": 20.0, "molecules_in_the_cell": 2, "k_points": "5×9", "energy_of_the_equation_per_molecule_eV": {"rev-vdW-DF2": -1.83, "r²SCAN+rVV10": -2.03, "optB88-vdW": -1.92, "BEEF-vdW": -1.2}, "energy_per_area_in_rev-vdW-DF2_eV_per_nm²": -9.2, "change_of_work_function_eV": {"rev-vdW-DF2": -2.27, "r²SCAN+rVV10": -2.23, "optB88-vdW": -2.23, "BEEF-vdW": -2.11}, "work_function_of_the_clean_slab_eV": {"rev-vdW-DF2": 5.96, "r²SCAN+rVV10": 5.83, "optB88-vdW": 5.98, "BEEF-vdW": 5.92}, "tilt_of_each_tail_degrees": [12, 13], "thickness_Å": 7.2, "each_molecule's_bonds_to_the_face_Å": ["S–Pt 2.32, S–Pt 2.32", "S–Pt 2.33, S–Pt 2.33"], "packings_relaxed_with_the_potential": 80, "DFT's_other_packings_above_it_eV_per_molecule": [0.01, 0.18]}, {"molecules_per_nm²": 4.28, "area_per_molecule_Å²": 23.4, "molecules_in_the_cell": 2, "k_points": "4×9", "energy_of_the_equation_per_molecule_eV": {"rev-vdW-DF2": -1.9, "r²SCAN+rVV10": -2.1, "optB88-vdW": -1.96, "BEEF-vdW": -1.25}, "energy_per_area_in_rev-vdW-DF2_eV_per_nm²": -8.1, "change_of_work_function_eV": {"rev-vdW-DF2": -2.21, "r²SCAN+rVV10": -2.19, "optB88-vdW": -2.16, "BEEF-vdW": -2.04}, "work_function_of_the_clean_slab_eV": {"rev-vdW-DF2": 5.99, "r²SCAN+rVV10": 5.84, "optB88-vdW": 5.99, "BEEF-vdW": 5.92}, "tilt_of_each_tail_degrees": [42, 40], "thickness_Å": 6.5, "each_molecule's_bonds_to_the_face_Å": ["S–Pt 2.31, S–Pt 2.31", "S–Pt 2.31, S–Pt 2.32, S–Pt 2.82"], "packings_relaxed_with_the_potential": 80, "DFT's_other_packings_above_it_eV_per_molecule": [0.03, 0.08]}, {"molecules_per_nm²": 3.75, "area_per_molecule_Å²": 26.7, "molecules_in_the_cell": 1, "k_points": "8×9", "energy_of_the_equation_per_molecule_eV": {"rev-vdW-DF2": -1.96, "r²SCAN+rVV10": -2.15, "optB88-vdW": -2.03, "BEEF-vdW": -1.4}, "energy_per_area_in_rev-vdW-DF2_eV_per_nm²": -7.4, "change_of_work_function_eV": {"rev-vdW-DF2": -2.05, "r²SCAN+rVV10": -2.03, "optB88-vdW": -2.01, "BEEF-vdW": -1.88}, "work_function_of_the_clean_slab_eV": {"rev-vdW-DF2": 5.98, "r²SCAN+rVV10": 5.85, "optB88-vdW": 6.0, "BEEF-vdW": 5.93}, "tilt_of_each_tail_degrees": [45], "thickness_Å": 6.2, "each_molecule's_bonds_to_the_face_Å": ["S–Pt 2.30, S–Pt 2.31"], "packings_relaxed_with_the_potential": 60, "DFT's_other_packings_above_it_eV_per_molecule": [0.07, 0.11]}], "between_the_densities": {"molecules_per_nm²_with_the_lowest_energy_per_molecule": {"rev-vdW-DF2": 3.75, "r²SCAN+rVV10": 3.75, "optB88-vdW": 3.75, "BEEF-vdW": 3.75}, "one_density_is_within_0.05_eV_of_the_lowest_in_every_method": true, "energy_of_each_added_molecule_eV": {"from 3.75 to 4.28 per nm²": {"rev-vdW-DF2": -1.5, "r²SCAN+rVV10": -1.8, "optB88-vdW": -1.5, "BEEF-vdW": -0.2}, "from 4.28 to 5.00 per nm²": {"rev-vdW-DF2": -1.4, "r²SCAN+rVV10": -1.6, "optB88-vdW": -1.7, "BEEF-vdW": -1.0}}, "note": "An added molecule's energy is a small difference between two layers, which magnifies their errors several times."}, "structure_of_one_layer": {"molecules_per_nm²": 4.28, "cell_Å": [[-9.715, -2.404, 0.0], [0.0, -4.807, 0.0], [0.0, 0.0, 30.0]], "atoms_Å": ["Pt -2.78 -3.21 1.00 held", "Pt -1.39 -4.01 3.27 held", "Pt 0.02 0.01 5.50", "Pt -8.30 -3.27 7.94", "Pt 0.00 -3.21 1.00 held", "Pt -8.33 -6.41 3.27 held", "Pt -6.93 -2.40 5.55", "Pt -5.51 -3.25 7.77", "Pt -1.39 -0.80 1.00 held", "Pt 0.00 -1.60 3.27 held", "Pt -8.30 -4.77 5.59", "Pt -6.86 -5.63 7.99", "Pt -6.94 -5.61 1.00 held", "Pt -5.55 -1.60 3.27 held", "Pt -4.15 -2.41 5.54", "Pt -2.71 -3.28 7.96", "Pt -8.33 -3.21 1.00 held", "Pt -6.94 -4.01 3.27 held", "Pt -5.54 -4.87 5.62", "Pt -4.13 -5.65 8.00", "Pt -5.55 -3.21 1.00 held", "Pt -4.16 -4.01 3.27 held", "Pt -2.79 -4.78 5.60", "Pt -1.32 -0.81 7.77", "Pt -4.16 -5.61 1.00 held", "Pt -2.78 -1.60 3.27 held", "Pt -1.39 -2.41 5.51", "Pt -0.00 -3.21 7.78", "S -3.53 -2.16 9.80", "C -2.27 -1.26 10.86", "C -1.87 -2.15 11.98", "C -0.89 -3.13 11.76", "C -0.50 -3.99 12.78", "C -1.06 -3.87 14.05", "C -2.03 -2.90 14.29", "C -2.44 -2.05 13.26", "H -2.79 -0.35 11.19", "H -1.43 -0.97 10.21", "H -0.46 -3.22 10.76", "H 0.25 -4.76 12.58", "H -0.74 -4.54 14.86", "H -2.48 -2.80 15.28", "H -3.20 -1.29 13.45", "S -7.98 -1.85 9.74", "C -6.86 -2.70 10.96", "C -6.47 -1.80 12.09", "C -6.89 -2.07 13.40", "C -6.46 -1.28 14.47", "C -5.59 -0.21 14.24", "C -5.18 0.08 12.94", "C -5.63 -0.70 11.87", "H -5.98 -3.07 10.39", "H -7.45 -3.57 11.30", "H -7.54 -2.93 13.59", "H -6.79 -1.51 15.48", "H -5.24 0.40 15.07", "H -4.51 0.93 12.75", "H -5.32 -0.46 10.85"]}, "run_times": ["rev-vdW-DF2 relaxation of a molecule in VASP, with the learned potential PET-MAD-S choosing the steps, 2 runs (16 atoms): 227 to 473 s each on 32 vCPUs (AMD EPYC).", "single points of a molecule in VASP, in rev-vdW-DF2, optB88-vdW, BEEF-vdW (16 atoms): 255 s on 32 vCPUs (AMD EPYC).", "single points of a molecule in VASP, in r²SCAN+rVV10 (16 atoms): 181 s on 32 vCPUs (AMD EPYC).", "rev-vdW-DF2 relaxation of a molecule in VASP, with the learned potential PET-MAD-S choosing the steps (2 atoms): 160 s on 8 vCPUs (AMD EPYC).", "single points of a molecule in VASP, in rev-vdW-DF2, optB88-vdW, BEEF-vdW (2 atoms): 206 s on 8 vCPUs (AMD EPYC).", "single points of a molecule in VASP, in r²SCAN+rVV10 (2 atoms): 183 s on 8 vCPUs (AMD EPYC).", "search over packings with the learned potential PET-MAD-S and D3, 5 runs (54 to 62 atoms): 288 to 469 s each on 32 vCPUs (AMD EPYC, Intel Xeon).", "rev-vdW-DF2 relaxation in VASP, with the learned potential PET-MAD-S choosing the steps, 7 runs (54 to 62 atoms): 986 to 1,423 s each on 32 vCPUs (AMD EPYC, Intel Xeon).", "rev-vdW-DF2 relaxation in VASP, with the learned potential PET-MAD-S choosing the steps, 11 runs (16 to 32 atoms): 633 to 1,716 s each on 16 vCPUs (AMD EPYC, Intel Xeon).", "single points in VASP, in rev-vdW-DF2, optB88-vdW, BEEF-vdW, 2 runs (54 to 58 atoms): 2,001 to 2,370 s each on 32 vCPUs (AMD EPYC).", "single points in VASP, in r²SCAN+rVV10, 6 runs (16 to 58 atoms): 2,344 to 4,012 s each on 32 vCPUs (AMD EPYC).", "single points in VASP, in rev-vdW-DF2, with spin, 2 runs (54 to 58 atoms): 663 to 1,279 s each on 32 vCPUs (AMD EPYC).", "single points in VASP, in rev-vdW-DF2, optB88-vdW, BEEF-vdW, 6 runs (16 to 31 atoms): 1,152 to 3,346 s each on 16 vCPUs (AMD EPYC, Intel Xeon).", "search over packings with the learned potential PET-MAD-S and D3, 2 runs (31 atoms): 122 to 213 s each on 16 vCPUs (AMD EPYC, Intel Xeon).", "single points in VASP, in rev-vdW-DF2, with spin (31 atoms): 489 s on 16 vCPUs (AMD EPYC)."]}